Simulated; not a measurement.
{"material": "P-3m1 CaCd₂Sb₂(0001) on Imma SiB₃(110)", "family": "junctions of semiconductors and insulators", "design": {"substrate": "SiB3", "film": "CaCd2Sb2", "fit": 1}, "method": "One abrupt interface between two stoichiometric slabs in vacuum, at 0 K, with the film strained to the substrate. Indices are on the axes of each space group's standard setting. Each crystal was relaxed beforehand in r²SCAN+rVV10 in VASP. The learned potential PET-MAD ranked its faces and endings, and with D3 chose the arrangement, and but for magnetic metals and some other magnets set the film's thinning and inner displacements and each slab's far face, which DFT holds as they are. r²SCAN+rVV10 in our DFT code (PAW, 480 eV, dipole correction) relaxed up to 6 Å on each side of the interface, and the same atoms of each slab alone, for up to three pairs of endings. The values are those of the pair with the highest work of separation less the cost of its two cuts, which is the potential's less what the bare slabs gain in DFT. Band edges are those of the unstrained bulk crystals in HSE06, plus any spin–orbit shift from r²SCAN in VASP, lined up by the atoms' potentials in each slab's middle, and followed to the interface along any field there.", "check_against_measurements": {"summary": "The valence offsets were compared with published measurements on 103 pairs, whatever face was measured, and the conduction offsets on 40, many of them derived from measured gaps. They were 0.91 and 0.93 eV off (root mean square). Half of the valence offsets were within 0.38 eV, but 19 missed by over 1 eV, and the worst by 3.9 eV. Sorted afterwards, those with a face that is said to be made neutral by a partly filled plane, or with a warning of a field, did no better than predicting no change, and those with a gap of over 6 eV were about 1.2 eV off. The work and the dipole are unchecked. About a fifth of the library was added after this comparison: most of its magnets, ordered alloys and semimetals, every crystal of over 24 atoms, and those with Pr, Nd or a noble gas.", "properties": {"valence offset": {"bar": "missed, with a mean error in a change of 0.92 eV, against a bar of 0.35 and 1.76 for predicting no change", "least_change_taken_as_resolved": "0.95 eV"}, "conduction offset": {"bar": "missed, with a mean error in a change of 0.70 eV, against a bar of 0.35 and 1.42 for predicting no change", "least_change_taken_as_resolved": "0.95 eV"}}}, "known_limit": "Our DFT code often warns that a k-mesh, which is shifted off Γ, lacks the crystal's symmetry. For 107 bulk crystals with that warning, the HSE06 gaps were within 0.1 eV of VASP's. Its effect on the slabs is untested.", "warnings": ["Only those faces of SiB₃ that have small cells were tried, so it may have one of lower energy.", "Nothing tests how far the two crystals would react in time, or whether this interface could be grown. Other faces, endings or oxygen contents can give very different values."], "caution": "Some of these results are doubtful; see the notes after them.", "substrate": {"formula": "SiB3", "space_group": "Imma", "lattice_lengths_A": [8.352, 12.542, 6.2], "face": "(110)", "cells_in_the_ending": 1, "outer_planes_before_relaxing": "B, SiB₂ at 0.4 Å, B₂ at 1.1 Å, Si₂B₂ at 1.6 Å", "on_the_relaxed_bare_face": "each element's outermost atom lies at a depth of 0.0 Å for B and 0.7 Å for Si", "hse06_gap_eV": 2.19, "r2scan_rvv10_gap_without_spin_orbit_coupling_eV": 1.53, "spin_orbit_coupling_included": false, "bare_ionisation_energy_eV": 5.45, "bare_electron_affinity_eV": 3.26}, "film": {"formula": "CaCd2Sb2", "space_group": "P-3m1", "lattice_lengths_A": [4.666, 4.666, 7.579], "face": "(0001)", "cells_in_the_ending": 1, "outer_planes_before_relaxing": "Cd, Sb at 1.0 Å, Ca at 2.8 Å", "on_the_relaxed_bare_face": "each element's outermost atom lies at a depth of 0.0 Å for Cd, 0.6 Å for Sb and 2.5 Å for Ca", "note": "The lattice lengths are the unstrained crystal's, and the bare levels the strained film's.", "hse06_gap_eV": 0.58, "r2scan_rvv10_gap_without_spin_orbit_coupling_eV": 0.54, "spin_orbit_coupling_included": true, "bare_ionisation_energy_eV": 3.96, "bare_electron_affinity_eV": 3.38}, "fit": "5 cells of CaCd₂Sb₂(0001) on 2 of SiB₃(110), with [1-100] along [1-11], in 93.4 Å² and 299 atoms; the film is strained by +2.6% and −3.4% in the plane and +0.5% along its normal", "values": {"valence_offset_eV": 0.9, "conduction_offset_eV": -0.71, "work_of_separation_J_per_m2": 1.46, "shortest_distance_across_A": 2.24, "interface_dipole_eV": -0.59, "alignment": "straddling (type I), with the lower conduction edge in CaCd₂Sb₂ and the higher valence edge in CaCd₂Sb₂"}, "standard_errors": {}, "definitions": {"valence_offset_eV": "The film's valence edge less the substrate's.", "conduction_offset_eV": "The film's conduction edge less the substrate's.", "work_of_separation_J_per_m2": "The energy to part the interface into two relaxed slabs, with the film still strained.", "shortest_distance_across_A": "The shortest distance between an atom of the substrate and one of the film.", "interface_dipole_eV": "How far joining raises the film's levels against the substrate's, from where a common vacuum level puts them."}, "search": ["the learned potential PET-MAD, with D3's dispersion, relaxed 32 placings, and has a work of separation of 1.60 J/m² for this one", "SiB₃ ends, before relaxing and in one cell of its face, in B, SiB₂ at 0.4 Å, B₂ at 1.1 Å, Si₂B₂ at 1.6 Å", "CaCd₂Sb₂ ends, before relaxing and in one cell of its face, in Cd, Sb at 1.0 Å, Ca at 2.8 Å"], "other_endings": [], "bonding": "shortest distance across 2.24 Å (Cd–B, the film's atom first); contacts within 1.17 times their covalent radii and 0.7 Å of both atoms' shortest: Cd–B 4.3 per nm² at 2.24–2.63 Å, Sb–B 3.2 per nm² at 2.28–2.34 Å, Cd–Si 4.3 per nm² at 2.59–2.96 Å, Sb–Si 2.1 per nm² at 2.72–2.73 Å", "structure": {"cell_A": [[3.1, 7.534, 0.0], [-9.299, 7.534, 0.0], [0.0, 0.0, 60.48]], "symbols": "B B B Si B B Si B B Si B B Si B B B B B B Si B B Si B B Si B B Si B B B B B B Si B B Si B B Si B B Si B B B B B B Si B B Si B B Si B B Si B B B B B B Si B B Si B B Si B B Si B B B B B B Si B B Si B B Si B B Si B B B B B B Si B B Si B B Si B B Si B B B B B B Si B B Si B B Si B B Si B B B B B B Si B B Si B B Si B B Si B B B B B B Si B B Si B B Si B B Si B B B B B B Si B B Si B B Si B B Si B B B B B B Si B B Si B B Si B B Si B B B B B B Si B B Si B B Si B B Si B B B B B B Si B B Si B B Si B B Si B B B Cd Sb Ca Sb Cd Cd Sb Ca Sb Cd Cd Sb Ca Sb Cd Cd Sb Ca Sb Cd Cd Sb Ca Sb Cd Cd Sb Ca Sb Cd Cd Sb Ca Sb Cd Cd Sb Ca Sb Cd Cd Sb Ca Sb Cd Cd Sb Ca Sb Cd Cd Sb Ca Sb Cd Cd Sb Ca Sb Cd Cd Sb Ca Sb Cd Cd Sb Ca Sb Cd Cd Sb Ca Sb Cd", "substrate_atoms": 224, "positions_from_the_learned_potential_A": [[-6.2, 9.46, 7.52], [-5.36, 8.09, 7.75], [-6.98, 8.06, 7.75], [0.01, 3.08, 8.09], [-4.73, 9.58, 8.35], [-7.66, 9.53, 8.38], [-6.58, 12.47, 8.97], [-6.18, 10.51, 8.89], [0.04, 7.03, 8.87], [0.41, 5.08, 9.06], [-4.71, 8.0, 9.34], [-7.59, 7.96, 9.37], [-6.15, 14.57, 9.81], [-5.2, 9.56, 10.09], [-7.15, 9.53, 10.11], [-6.15, 8.05, 10.4], [0.04, 4.18, 10.87], [-0.95, 2.71, 11.17], [0.98, 2.67, 11.2], [-6.19, 12.68, 11.38], [-1.38, 4.28, 11.89], [1.42, 4.22, 11.94], [0.41, 7.19, 12.24], [0.02, 5.19, 12.39], [-0.01, 1.8, 12.41], [2.72, 7.33, 12.52], [-4.52, 10.31, 12.88], [-7.91, 10.25, 12.91], [-6.22, 9.41, 13.47], [-0.96, 4.32, 13.6], [0.96, 4.29, 13.63], [-0.02, 2.83, 13.95], [-6.22, 14.01, 14.32], [-5.24, 12.55, 14.64], [-7.16, 12.52, 14.67], [-0.02, 7.42, 14.8], [-1.71, 6.59, 15.36], [1.68, 6.53, 15.39], [-0.39, 1.96, 15.75], [3.08, 7.5, 15.86], [-6.18, 11.65, 15.89], [-5.81, 9.66, 16.0], [-1.68, 5.09, 16.35], [1.71, 5.03, 16.39], [0.02, 4.2, 16.95], [-2.14, 6.64, 17.08], [2.14, 6.6, 17.1], [-6.18, 12.68, 17.43], [-6.18, 8.79, 17.79], [-0.96, 7.33, 18.12], [0.96, 7.3, 18.14], [0.02, 2.2, 18.27], [-7.59, 8.9, 18.83], [-4.78, 8.85, 18.87], [-5.81, 11.81, 19.22], [-6.18, 9.81, 19.34], [-0.02, 6.43, 19.36], [-0.39, 4.44, 19.48], [-1.42, 7.4, 19.83], [1.39, 7.35, 19.87], [-6.22, 14.04, 20.42], [-7.16, 8.95, 20.56], [-5.24, 8.92, 20.58], [-0.02, 7.46, 20.9], [-0.02, 3.57, 21.27], [-8.34, 9.64, 21.6], [-4.06, 9.61, 21.62], [-6.22, 12.05, 21.75], [1.39, 3.68, 22.31], [-1.42, 3.63, 22.34], [-0.39, 6.59, 22.7], [-0.02, 4.6, 22.81], [0.02, 1.21, 22.84], [-2.71, 6.76, 22.95], [-7.88, 9.72, 23.31], [-4.49, 9.66, 23.34], [-6.18, 8.82, 23.9], [0.96, 3.73, 24.03], [-0.96, 3.7, 24.05], [0.02, 2.24, 24.38], [-6.18, 13.42, 24.75], [-7.16, 11.96, 25.07], [-5.24, 11.93, 25.09], [0.02, 6.83, 25.23], [1.71, 6.0, 25.78], [-1.69, 5.94, 25.82], [0.39, 1.37, 26.19], [-6.18, 14.44, 26.29], [-6.23, 11.05, 26.29], [-6.59, 9.05, 26.44], [1.67, 4.5, 26.75], [-1.72, 4.44, 26.81], [-0.02, 3.6, 27.33], [2.13, 6.04, 27.51], [-2.15, 6.01, 27.54], [-6.24, 12.04, 27.8], [-6.23, 8.16, 28.25], [0.97, 6.74, 28.58], [-0.98, 6.73, 28.58], [-0.02, 1.61, 28.75], [-4.82, 8.27, 29.3], [-7.65, 8.22, 29.31], [-6.55, 11.22, 29.57], [-6.24, 9.21, 29.74], [-0.01, 5.83, 29.76], [0.41, 3.8, 29.76], [1.43, 6.73, 30.31], [-1.44, 6.72, 30.3], [-6.22, 13.18, 30.81], [-5.37, 8.32, 30.97], [-7.11, 8.29, 30.96], [-0.02, 6.74, 31.27], [0.0, 9.46, 7.52], [0.84, 8.09, 7.75], [-0.78, 8.06, 7.75], [-3.09, 10.61, 8.09], [-1.63, 2.04, 8.35], [-1.46, 9.53, 8.38], [-3.48, 4.94, 8.97], [-3.08, 2.97, 8.89], [-6.16, 7.03, 8.87], [-5.79, 5.08, 9.06], [1.49, 8.0, 9.34], [-1.39, 7.96, 9.37], [-3.05, 7.03, 9.81], [-2.1, 2.02, 10.09], [-0.95, 9.53, 10.11], [0.05, 8.05, 10.4], [-3.06, 11.72, 10.87], [-4.05, 10.24, 11.17], [-2.12, 10.2, 11.2], [-3.09, 5.14, 11.38], [-4.48, 11.81, 11.89], [-4.78, 4.22, 11.94], [-5.79, 7.19, 12.24], [-6.18, 5.19, 12.39], [-3.11, 9.33, 12.41], [-3.48, 7.33, 12.52], [-1.42, 2.77, 12.88], [-1.71, 10.25, 12.91], [-0.02, 9.41, 13.47], [-4.06, 11.86, 13.6], [-5.24, 4.29, 13.63], [-3.12, 10.37, 13.95], [-3.12, 6.47, 14.32], [-2.14, 5.02, 14.64], [-4.06, 4.98, 14.67], [-6.22, 7.42, 14.8], [-7.91, 6.59, 15.36], [-4.52, 6.53, 15.39], [-3.49, 9.49, 15.75], [-3.12, 7.5, 15.86], [-3.08, 4.12, 15.89], [0.39, 9.66, 16.0], [-4.78, 12.62, 16.35], [-4.49, 5.03, 16.39], [-3.08, 11.73, 16.95], [-5.24, 14.17, 17.08], [-4.06, 6.6, 17.1], [-3.08, 5.15, 17.43], [0.02, 8.79, 17.79], [-7.16, 7.33, 18.12], [-5.24, 7.3, 18.14], [-3.08, 9.74, 18.27], [-1.39, 8.9, 18.83], [1.42, 8.85, 18.87], [-2.71, 4.27, 19.22], [0.02, 9.81, 19.34], [-6.22, 6.43, 19.36], [-3.49, 11.98, 19.48], [-7.62, 7.4, 19.83], [-4.81, 7.35, 19.87], [-3.12, 6.51, 20.42], [-0.96, 8.95, 20.56], [0.96, 8.92, 20.58], [-6.22, 7.46, 20.9], [-3.12, 11.1, 21.27], [-2.14, 9.64, 21.6], [-0.96, 2.08, 21.62], [-3.12, 4.52, 21.75], [-1.71, 11.22, 22.31], [-4.52, 11.16, 22.34], [-6.59, 6.59, 22.7], [-3.12, 12.13, 22.81], [-3.08, 8.75, 22.84], [-5.81, 14.29, 22.95], [-1.68, 9.72, 23.31], [-1.39, 2.13, 23.34], [0.02, 8.82, 23.9], [-2.14, 11.27, 24.03], [-4.06, 11.23, 24.05], [-3.08, 9.78, 24.38], [-3.08, 5.88, 24.75], [-4.06, 4.43, 25.07], [-2.14, 4.39, 25.09], [-6.18, 6.83, 25.23], [-4.49, 6.0, 25.78], [-4.78, 13.47, 25.82], [-2.7, 8.91, 26.19], [-3.09, 6.91, 26.3], [-3.12, 3.53, 26.3], [-0.39, 9.07, 26.46], [-4.52, 4.5, 26.76], [-4.82, 11.96, 26.8], [-3.11, 11.13, 27.35], [-4.07, 6.03, 27.52], [-5.24, 13.52, 27.54], [-3.13, 4.52, 27.84], [-0.01, 8.23, 28.31], [-5.25, 6.7, 28.6], [-7.18, 6.67, 28.61], [-3.13, 9.17, 28.77], [1.41, 8.28, 29.35], [-1.44, 8.27, 29.37], [-3.48, 3.7, 29.65], [-0.01, 9.22, 29.85], [-6.21, 5.82, 29.86], [-2.73, 11.34, 29.81], [-4.78, 6.78, 30.35], [-7.66, 6.72, 30.34], [-3.09, 5.74, 30.85], [0.86, 8.21, 31.06], [-0.9, 8.25, 31.06], [-6.24, 6.84, 31.35], [1.54, 8.25, 52.96], [-8.22, 8.8, 52.4], [-6.14, 13.81, 50.43], [1.48, 8.32, 48.65], [-8.26, 8.85, 47.62], [1.52, 8.27, 45.67], [-8.22, 8.81, 44.64], [-6.16, 13.84, 42.84], [1.48, 8.32, 41.04], [-8.26, 8.85, 40.01], [1.52, 8.27, 38.06], [-8.26, 8.87, 37.06], [-6.04, 14.06, 35.24], [1.56, 8.61, 33.26], [-8.1, 9.47, 32.57], [-2.18, 5.24, 52.96], [0.46, 5.79, 52.4], [-0.56, 3.27, 50.43], [-2.24, 5.3, 48.65], [0.42, 5.84, 47.62], [-2.2, 5.26, 45.67], [0.46, 5.79, 44.64], [-0.58, 3.29, 42.84], [-2.24, 5.3, 41.04], [0.42, 5.84, 40.01], [-2.2, 5.26, 38.06], [0.5, 5.78, 36.98], [-0.75, 3.34, 35.28], [-2.6, 5.3, 33.47], [0.32, 5.68, 33.2], [-6.52, 6.75, 52.96], [-3.88, 7.3, 52.4], [-4.9, 4.77, 50.43], [-6.58, 6.81, 48.65], [-3.92, 7.34, 47.62], [-6.54, 6.76, 45.67], [-3.88, 7.3, 44.64], [-4.92, 4.79, 42.84], [-6.58, 6.81, 41.04], [-3.92, 7.34, 40.01], [-6.54, 6.76, 38.06], [-3.92, 7.3, 37.03], [-5.09, 4.24, 35.04], [-6.4, 6.59, 33.59], [-3.94, 7.85, 33.13], [-2.8, 9.76, 52.96], [-3.26, 2.78, 52.4], [-1.18, 7.79, 50.43], [-2.86, 9.82, 48.65], [-3.3, 2.82, 47.62], [-2.82, 9.78, 45.67], [-3.26, 2.78, 44.64], [-1.2, 7.81, 42.84], [-2.86, 9.82, 41.04], [-3.3, 2.82, 40.01], [-2.82, 9.78, 38.06], [-3.26, 2.77, 37.08], [-1.25, 7.74, 35.39], [-1.66, 9.49, 32.84], [-1.39, 3.42, 31.6], [-7.14, 11.27, 52.96], [-4.5, 11.82, 52.4], [-5.52, 9.29, 50.43], [-7.2, 11.33, 48.65], [-4.54, 11.87, 47.62], [-7.16, 11.29, 45.67], [-4.5, 11.82, 44.64], [-5.54, 9.31, 42.84], [-7.2, 11.33, 41.04], [-4.54, 11.87, 40.01], [-7.16, 11.29, 38.06], [-4.53, 11.84, 37.05], [-5.73, 9.41, 35.31], [-6.43, 11.85, 33.18], [-4.3, 10.35, 31.71]], "relaxed_positions_A": [[-6.2, 9.46, 7.52], [-5.36, 8.09, 7.75], [-6.98, 8.06, 7.75], [0.01, 3.08, 8.09], [-4.73, 9.58, 8.35], [-7.66, 9.53, 8.38], [-6.58, 12.47, 8.97], [-6.18, 10.51, 8.89], [0.04, 7.03, 8.87], [0.41, 5.08, 9.06], [-4.71, 8.0, 9.34], [-7.59, 7.96, 9.37], [-6.15, 14.57, 9.81], [-5.2, 9.56, 10.09], [-7.15, 9.53, 10.11], [-6.15, 8.05, 10.4], [0.04, 4.18, 10.87], [-0.95, 2.71, 11.17], [0.98, 2.67, 11.2], [-6.19, 12.68, 11.38], [-1.38, 4.28, 11.89], [1.42, 4.22, 11.94], [0.41, 7.19, 12.24], [0.02, 5.19, 12.39], [-0.01, 1.8, 12.41], [2.72, 7.33, 12.52], [-4.52, 10.31, 12.88], [-7.91, 10.25, 12.91], [-6.22, 9.41, 13.47], [-0.96, 4.32, 13.6], [0.96, 4.29, 13.63], [-0.02, 2.83, 13.95], [-6.22, 14.01, 14.32], [-5.24, 12.55, 14.64], [-7.16, 12.52, 14.67], [-0.02, 7.42, 14.8], [-1.71, 6.59, 15.36], [1.68, 6.53, 15.39], [-0.39, 1.96, 15.75], [3.08, 7.5, 15.86], [-6.18, 11.65, 15.89], [-5.81, 9.66, 16.0], [-1.68, 5.09, 16.35], [1.71, 5.03, 16.39], [0.02, 4.2, 16.95], [-2.14, 6.64, 17.08], [2.14, 6.6, 17.1], [-6.18, 12.68, 17.43], [-6.18, 8.79, 17.79], [-0.96, 7.33, 18.12], [0.96, 7.3, 18.14], [0.02, 2.2, 18.27], [-7.59, 8.9, 18.83], [-4.78, 8.85, 18.87], [-5.81, 11.81, 19.22], [-6.18, 9.81, 19.34], [-0.02, 6.43, 19.36], [-0.39, 4.44, 19.48], [-1.42, 7.4, 19.83], [1.39, 7.35, 19.87], [-6.22, 14.04, 20.42], [-7.16, 8.95, 20.56], [-5.24, 8.92, 20.58], [-0.02, 7.46, 20.9], [-0.02, 3.57, 21.27], [-8.34, 9.64, 21.6], [-4.06, 9.61, 21.62], [-6.22, 12.05, 21.75], [1.39, 3.68, 22.31], [-1.42, 3.63, 22.34], [-0.39, 6.59, 22.7], [-0.02, 4.6, 22.81], [0.02, 1.21, 22.84], [-2.71, 6.76, 22.95], [-7.88, 9.72, 23.31], [-4.49, 9.66, 23.34], [-6.18, 8.82, 23.9], [0.96, 3.73, 24.03], [-0.96, 3.7, 24.05], [0.02, 2.24, 24.38], [-6.18, 13.42, 24.75], [-7.16, 11.96, 25.07], [-5.24, 11.93, 25.09], [0.02, 6.83, 25.23], [1.71, 6.0, 25.78], [-1.69, 5.95, 25.83], [0.39, 1.36, 26.19], [-6.18, 14.44, 26.3], [-6.22, 11.05, 26.29], [-6.59, 9.05, 26.45], [1.67, 4.49, 26.75], [-1.72, 4.44, 26.82], [-0.02, 3.59, 27.33], [2.13, 6.03, 27.51], [-2.15, 6.01, 27.54], [-6.25, 12.03, 27.81], [-6.22, 8.16, 28.25], [0.98, 6.74, 28.59], [-1.0, 6.72, 28.61], [-0.02, 1.63, 28.78], [-4.8, 8.27, 29.32], [-7.64, 8.23, 29.33], [-6.53, 11.23, 29.6], [-6.23, 9.22, 29.74], [-0.0, 5.82, 29.77], [0.42, 3.81, 29.79], [1.44, 6.72, 30.32], [-1.44, 6.72, 30.33], [-6.2, 13.18, 30.85], [-5.38, 8.32, 30.99], [-7.1, 8.31, 30.99], [-0.0, 6.73, 31.3], [0.0, 9.46, 7.52], [0.84, 8.09, 7.75], [-0.78, 8.06, 7.75], [-3.09, 10.61, 8.09], [-1.63, 2.04, 8.35], [-1.46, 9.53, 8.38], [-3.48, 4.94, 8.97], [-3.08, 2.97, 8.89], [-6.16, 7.03, 8.87], [-5.79, 5.08, 9.06], [1.49, 8.0, 9.34], [-1.39, 7.96, 9.37], [-3.05, 7.03, 9.81], [-2.1, 2.02, 10.09], [-0.95, 9.53, 10.11], [0.05, 8.05, 10.4], [-3.06, 11.72, 10.87], [-4.05, 10.24, 11.17], [-2.12, 10.2, 11.2], [-3.09, 5.14, 11.38], [-4.48, 11.81, 11.89], [-4.78, 4.22, 11.94], [-5.79, 7.19, 12.24], [-6.18, 5.19, 12.39], [-3.11, 9.33, 12.41], [-3.48, 7.33, 12.52], [-1.42, 2.77, 12.88], [-1.71, 10.25, 12.91], [-0.02, 9.41, 13.47], [-4.06, 11.86, 13.6], [-5.24, 4.29, 13.63], [-3.12, 10.37, 13.95], [-3.12, 6.47, 14.32], [-2.14, 5.02, 14.64], [-4.06, 4.98, 14.67], [-6.22, 7.42, 14.8], [-7.91, 6.59, 15.36], [-4.52, 6.53, 15.39], [-3.49, 9.49, 15.75], [-3.12, 7.5, 15.86], [-3.08, 4.12, 15.89], [0.39, 9.66, 16.0], [-4.78, 12.62, 16.35], [-4.49, 5.03, 16.39], [-3.08, 11.73, 16.95], [-5.24, 14.17, 17.08], [-4.06, 6.6, 17.1], [-3.08, 5.15, 17.43], [0.02, 8.79, 17.79], [-7.16, 7.33, 18.12], [-5.24, 7.3, 18.14], [-3.08, 9.74, 18.27], [-1.39, 8.9, 18.83], [1.42, 8.85, 18.87], [-2.71, 4.27, 19.22], [0.02, 9.81, 19.34], [-6.22, 6.43, 19.36], [-3.49, 11.98, 19.48], [-7.62, 7.4, 19.83], [-4.81, 7.35, 19.87], [-3.12, 6.51, 20.42], [-0.96, 8.95, 20.56], [0.96, 8.92, 20.58], [-6.22, 7.46, 20.9], [-3.12, 11.1, 21.27], [-2.14, 9.64, 21.6], [-0.96, 2.08, 21.62], [-3.12, 4.52, 21.75], [-1.71, 11.22, 22.31], [-4.52, 11.16, 22.34], [-6.59, 6.59, 22.7], [-3.12, 12.13, 22.81], [-3.08, 8.75, 22.84], [-5.81, 14.29, 22.95], [-1.68, 9.72, 23.31], [-1.39, 2.13, 23.34], [0.02, 8.82, 23.9], [-2.14, 11.27, 24.03], [-4.06, 11.23, 24.05], [-3.08, 9.78, 24.38], [-3.08, 5.88, 24.75], [-4.06, 4.43, 25.07], [-2.14, 4.39, 25.09], [-6.18, 6.83, 25.23], [-4.49, 6.0, 25.78], [-4.78, 13.47, 25.83], [-2.71, 8.91, 26.19], [-3.09, 6.91, 26.31], [-3.12, 3.52, 26.3], [-0.39, 9.07, 26.48], [-4.52, 4.49, 26.76], [-4.82, 11.96, 26.81], [-3.11, 11.12, 27.35], [-4.07, 6.02, 27.53], [-5.25, 13.52, 27.55], [-3.14, 4.51, 27.85], [-0.01, 8.22, 28.32], [-5.23, 6.7, 28.62], [-7.19, 6.67, 28.64], [-3.12, 9.19, 28.83], [1.42, 8.28, 29.37], [-1.44, 8.26, 29.4], [-3.48, 3.7, 29.67], [0.0, 9.22, 29.87], [-6.21, 5.82, 29.87], [-2.73, 11.35, 29.83], [-4.78, 6.77, 30.37], [-7.65, 6.72, 30.37], [-3.08, 5.74, 30.89], [0.88, 8.21, 31.08], [-0.88, 8.24, 31.09], [-6.25, 6.83, 31.39], [1.54, 8.24, 53.03], [-8.22, 8.79, 52.47], [-6.13, 13.8, 50.5], [1.49, 8.3, 48.72], [-8.26, 8.83, 47.69], [1.53, 8.25, 45.74], [-8.22, 8.79, 44.71], [-6.16, 13.82, 42.91], [1.49, 8.3, 41.11], [-8.26, 8.83, 40.08], [1.53, 8.25, 38.13], [-8.25, 8.86, 37.13], [-5.99, 14.07, 35.28], [1.63, 8.59, 33.27], [-8.09, 9.57, 32.56], [-2.18, 5.22, 53.03], [0.46, 5.77, 52.47], [-0.55, 3.25, 50.5], [-2.23, 5.29, 48.72], [0.42, 5.82, 47.69], [-2.19, 5.24, 45.74], [0.46, 5.78, 44.71], [-0.58, 3.27, 42.91], [-2.23, 5.29, 41.11], [0.42, 5.82, 40.08], [-2.19, 5.24, 38.13], [0.5, 5.76, 37.06], [-0.76, 3.33, 35.35], [-2.61, 5.26, 33.53], [0.32, 5.6, 33.21], [-6.52, 6.73, 53.03], [-3.88, 7.28, 52.47], [-4.89, 4.76, 50.5], [-6.57, 6.79, 48.72], [-3.92, 7.33, 47.69], [-6.53, 6.75, 45.74], [-3.88, 7.28, 44.71], [-4.92, 4.78, 42.91], [-6.57, 6.79, 41.11], [-3.92, 7.33, 40.08], [-6.53, 6.75, 38.13], [-3.92, 7.29, 37.08], [-5.09, 4.3, 35.15], [-6.37, 6.62, 33.66], [-3.9, 7.83, 33.11], [-2.8, 9.74, 53.03], [-3.26, 2.76, 52.47], [-1.17, 7.77, 50.5], [-2.85, 9.81, 48.72], [-3.3, 2.81, 47.69], [-2.81, 9.76, 45.74], [-3.26, 2.76, 44.71], [-1.2, 7.79, 42.91], [-2.85, 9.81, 41.11], [-3.3, 2.81, 40.08], [-2.81, 9.76, 38.13], [-3.27, 2.74, 37.15], [-1.23, 7.7, 35.41], [-1.6, 9.5, 32.92], [-1.39, 3.41, 31.6], [-7.14, 11.25, 53.03], [-4.5, 11.8, 52.47], [-5.51, 9.28, 50.5], [-7.19, 11.31, 48.72], [-4.54, 11.85, 47.69], [-7.15, 11.27, 45.74], [-4.5, 11.8, 44.71], [-5.54, 9.3, 42.91], [-7.19, 11.31, 41.11], [-4.54, 11.85, 40.08], [-7.15, 11.27, 38.13], [-4.53, 11.81, 37.12], [-5.73, 9.39, 35.3], [-6.4, 11.88, 33.24], [-4.25, 10.37, 31.74]], "largest_force_eV_per_A": 0.02}, "notes_on_the_results": {"warnings": ["Alone, the slab of SiB₃ has states deep in its gap, as a face that isn't fully reconstructed does. Its bare levels, the dipole and the work may therefore be far from a real surface's, and so may the line-up where the crystals hardly bond.", "The joined cell has next to no gap in r²SCAN, so the offsets depend on how the states there are filled.", "The joined cell has rearranged, moving an atom of Cd in CaCd₂Sb₂ by 2.2 Å, and another search could end elsewhere."]}, "run_times": ["structure search with the learned potential PET-MAD and D3 (299 atoms): 727 s on 16 vCPUs (AMD EPYC).", "r²SCAN+rVV10 potentials and edges of a bulk crystal in our DFT code, 2 runs (5 to 32 atoms): 4 to 14 s each on 16 vCPUs (AMD EPYC).", "HSE06 band edges of a bulk crystal in our DFT code, 2 runs (5 to 32 atoms): 7 to 16 s each on 16 vCPUs (AMD EPYC, Intel Xeon).", "r²SCAN+rVV10 relaxation of a slab in our DFT code, 3 runs (75 to 299 atoms): 69 to 1,405 s each on 16 vCPUs (AMD EPYC, Intel Xeon).", "r²SCAN+rVV10 single point of a slab in our DFT code, 3 runs (75 to 299 atoms): 110 to 666 s each on 16 vCPUs (Intel Xeon)."]}